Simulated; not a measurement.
{"film": "amorphous In–Ga–Zn oxide (In:Ga:Zn = 1:3:6)", "defect": "one H in an oxygen vacancy", "series": "Single H atoms in oxygen vacancies in amorphous In–Ga–Zn oxide (In:Ga:Zn = 1:3:6), from site to site", "method": "Plane-wave PAW DFT in our DFT code, at the one k-point (¼, ¼, ¼) and at the film's own fixed lattice. r²SCAN found the structures, with the middle of a smooth cutoff at 330 eV in the searches and then at 540 eV. HSE06, DD-PBE0 and HISS are single points at those structures, at 510 eV. DD-PBE0 has 1/ε∞ = 0.288 of exact exchange, by the film's calculated ε∞, and HISS is a double range-separated hybrid. An even number of electrons was relaxed without spin, and then tested for a lower magnetic state in r²SCAN, but in the hybrids only at saddles with a narrow gap. \"HSE06, relaxed\" is no single point, but has each structure converged again in HSE06. At each charge DFT relaxed starting structures about the site, and for a full shell that stayed there a learned potential proposed more. The lowest form at the site was taken, which needn't be the lowest in the cell. Where hops were searched, it then settled, step by step, into any lower minimum that it reaches with its electrons kept, either over less than 0.2 eV or, if that minimum is no hop away, by a way no higher than its lowest hop. Values are for the settled form unless they say otherwise. Only forms with the H on metal were searched, and a hydroxyl beside trapped electrons may lie lower. Further electrons count as the defect's if a metal within 4.2 Å of the H has a good share of them, so their trap may be a new bond beside it. Some starts at −1 moved metals or an O by 1 to 3 Å to make room for one, and how fast such a form arises is unknown. The learned potential followed up only the first round of those starts, and only where that gave a new or lower form. A hop moves an O or H by over 1.5 Å to another site, or changes what an H is bonded to. It keeps any trapped electrons at every minimum and saddle on its way, and in r²SCAN has a barrier back of at least 0.15 eV. Its barrier is r²SCAN's highest saddle over the start, with no zero-point energy or correction for images. Where it has several, those within 0.1 eV of that one were tested too, and some lower ones, as where its prefactor is large. Its rate adds the waiting time over any of them that lengthens the wait by a quarter or more in some method. An untested one may still be the slowest. A rate is along that one way, and counts no time in any minimum but the start. A hop's end may fall further. A single hop may be undone, so these aren't the activation energies of diffusion. Climbing-image nudged elastic bands (NEBs) ran towards the likeliest neighbouring minima. A saddle was sought at each hump, and any that converged was relaxed down both sides, until saddles, or NEBs with no hump, joined the two ends, or a few rounds had run. The lowest hops found are given, with each sort of end in turn. Rates are from harmonic transition-state theory with quantum modes and no thermal expansion, times Skodje and Truhlar's tunnelling factor for a parabolic barrier. A prefactor is one saddle's rate divided by exp(−barrier/kT), so it includes the zero-point energy, which the barrier leaves out. Every method's rate has r²SCAN's prefactor, in which any other mode within 15 cm⁻¹ of zero counts as 15. The modes are the whole cell's, at the lower cutoff. Structures and charges are r²SCAN's. In, Ga and Zn count as bonded to O within 2.65, 2.35 and 2.5 Å, and to H within 2.45, 2.2 and 2.25. A bond to O is broken or made if it passes that by 0.15 Å on both sides. Coordinates are in Å from the O, the vacant site, the H or the middle of two H.", "film's_making": "The film is modelled by 8 cubic, periodic and stoichiometric cells of 154 atoms, with no surface and no hydrogen of their own. A learned potential cooled each from a melt, at 10 K/ps from 1,900 to 700 K, at no pressure. r²SCAN relaxed the cells to zero pressure, though a cube keeps a shear stress of about 1 GPa, and aged them: it put a vacancy (neutral, and +2) or a proton at each O, or a hydride beside each metal atom, relaxed, undid that and relaxed again, and kept any form that was over 0.04 eV lower with no O–O or metal–metal bond. A wider search can still find lower ones. A sputtered or ALD film isn't made so, and its structure may differ.", "known_errors": "At 34 sites r²SCAN's search was repeated with twice the effort and another seed. Of their 50 lowest barriers, 37 stayed within 0.05 eV. The rest moved by a median of 24%, and three several-fold, mostly as the defect began in another form. At the full cutoff and with opposite finite differences, 12 hops' r²SCAN prefactors moved by 0.08 of a decade (root mean square; 20%), but the harmonic approximation itself wasn't tested. Converged again in cells eight times as large, in r²SCAN at the lower cutoff, 61 barriers moved by 0.10 eV (root mean square; 12% of their mean), and most where the defect rearranges the film widely. Nine more had saddles whose filled level lay over r²SCAN's conduction edge or within 0.3 eV of it, and at least four of those ionised. Even with their electrons kept at the defect, the nine fell by 25% on average (17% in HSE06 at those structures), and two by over 75%. At the same structures, 31 r²SCAN barriers differed in VASP by 0.05 eV (root mean square; 6%). Against the RPA at the same structures, 36 barriers of defects with H were on average 12% lower in r²SCAN, and 7 to 8% in HSE06 and DD-PBE0, while HISS's scattered by 12%. For 24 of bare vacancies, the root mean square difference was 5% in HSE06 and DD-PBE0, 10% in r²SCAN and 14% in HISS.", "lab_check": "We found no measured barrier or rate that is known to be this defect's, so these values are unchecked. Models of films' anneals and transistors' drift that were built on like calculations have missed their tests against measurements.", "cell": {"atoms": "In7 Ga21 Zn42 O84", "side_Å": 12.38, "film's_density_g/cm³": 5.44}, "site": "cell 2, site 80 (InGaZn2), an O that was chosen at random, apart from its cell's others", "charges": [{"charge": "+1", "start": {"vacant_O_site_in_the_perfect_film": {"its_metals_(and_how_many_O_each_has)": "Ga at 1.85 Å (4 O), Zn at 1.96 Å (4 O), Zn at 2.05 Å (4 O), In at 2.63 Å (5 O)", "Bader_charge_e": -1.31, "electron's_potential_energy_over_the_mean_at_O_eV": 0.03}, "hydrogen_is": "H on metal", "hydrogen": [{"nearest_O_Å": 2.63, "its_metals": "Ga at 1.70 Å (3 O), Zn at 1.78 Å (3 O)", "Bader_charge_e": -0.47}]}, "search": "36 relaxations at neighbouring places, 23 NEBs and 34 saddles", "ionising": "It can give electrons to the conduction band, as it becomes a hydroxyl. In r²SCAN the lowest such way found has its top 1.50 eV over the start. That is only an upper bound, and has no rate, since the band lies well over its true edge at this k-point.", "hops": [{"hop": "H moves among the metals", "saddles_on_the_way": 2, "H_moves_Å": [3.64], "film's_change": {"furthest_move": "O by 1.93 Å", "move_over_0.5_Å": "9 O, 5 Zn and 1 In", "bonds_broken": "1 In–O, 2 Ga–O and 6 Zn–O", "bonds_made": "1 In–O, 1 Ga–O and 5 Zn–O"}, "saddle": {"its_unstable_mode_moves_most": "H", "hydrogen": [{"nearest_O_Å": 2.331, "its_metals": "Zn at 1.69 Å (3 O), Zn at 1.97 Å (4 O)", "Bader_charge_e": -0.43}], "atoms_within_3.5_Å_of_the_moving_H_xyz": "H 0.00 0.00 0.00; Zn -0.12 1.59 0.56; Zn 1.68 -0.04 -1.03; O 1.23 -1.98 0.05; Zn 0.10 -1.72 1.62; O 1.84 1.62 -0.08; O -2.16 1.18 0.33; Zn -1.78 0.71 -1.62; O -1.82 -1.57 1.38; O -0.72 -0.22 -2.94; O -0.10 2.33 -2.09; Zn -2.51 -2.15 -0.42; Ga 0.57 -3.05 -1.32; In -2.71 0.13 2.15", "imaginary_wavenumber_cm⁻¹": 309}, "end": {"hydrogen_is": "H on metal", "hydrogen": [{"nearest_O_Å": 2.653, "its_metals": "Zn at 1.63 Å (4 O), Zn at 1.86 Å (4 O)", "Bader_charge_e": -0.45}]}, "end_over_the_start_eV": {"r²SCAN": 0.26, "HSE06": 0.2, "DD-PBE0": 0.17, "HISS": 0.04, "HSE06, relaxed": 0.2}, "barrier_eV": {"r²SCAN": 1.28, "HSE06": 1.23, "DD-PBE0": 1.23, "HISS": 1.22, "HSE06, relaxed": 1.21}, "barrier's_range_across_methods": {"eV": 0.07, "percent_of_their_mean": 5}, "zero-point_change_eV": -0.01, "rates": {"100 °C": {"prefactor_THz": 54.0, "log10_of_the_rate_per_second": {"r²SCAN": -3.5, "HSE06": -2.8, "DD-PBE0": -2.8, "HISS": -2.7, "HSE06, relaxed": -2.6}, "range_in_decades": 0.9, "H's_rate_over_D's": 1.5}, "250 °C": {"prefactor_THz": 56.0, "log10_of_the_rate_per_second": {"r²SCAN": 1.4, "HSE06": 1.9, "DD-PBE0": 1.9, "HISS": 2.0, "HSE06, relaxed": 2.1}, "range_in_decades": 0.6, "H's_rate_over_D's": 1.4}, "400 °C": {"prefactor_THz": 56.0, "log10_of_the_rate_per_second": {"r²SCAN": 4.2, "HSE06": 4.6, "DD-PBE0": 4.6, "HISS": 4.6, "HSE06, relaxed": 4.7}, "range_in_decades": 0.5, "H's_rate_over_D's": 1.3}}}, {"hop": "from H on metal to a hydroxyl", "saddles_on_the_way": 1, "H_moves_Å": [2.7], "film's_change": {"furthest_move": "In by 1.09 Å", "move_over_0.5_Å": "1 In and 1 Zn", "bonds_broken": "1 In–O", "bonds_made": "1 In–O"}, "saddle": {"its_unstable_mode_moves_most": "H", "hydrogen": [{"nearest_O_Å": 1.455, "its_metals": "Zn at 1.84 Å (3 O), Zn at 2.12 Å (3 O)", "Bader_charge_e": 0.0}], "atoms_within_3.5_Å_of_the_moving_H_xyz": "H 0.00 0.00 0.00; O -0.94 0.60 -0.94; Zn 0.22 -1.82 0.08; Zn 0.45 1.90 -0.83; Ga 1.74 -0.25 1.56; O -1.71 -1.85 -0.15; In -2.49 0.00 0.46; O 2.02 1.20 -1.68; O 1.37 -2.10 -1.48; O 0.62 3.03 0.67; Zn 1.83 -0.42 -2.74; O 3.26 -0.58 0.51; Zn -1.31 0.48 -3.11", "imaginary_wavenumber_cm⁻¹": 1370}, "end": {"hydrogen_is": "a hydroxyl", "hydrogen": [{"nearest_O_Å": 0.974, "next_O_Å": 1.77, "between_those_O_Å": 2.73, "nearest_O's_metals": "Zn at 1.95 Å (3 O), Zn at 1.98 Å (5 O)", "Bader_charge_e": 0.58}], "trapped_electrons": {"of_the_highest_filled_level": "Ga with 3 O has 17% (and gains 0.69 e), Zn with 3 O has 13% (and gains 0.30 e), Zn with 3 O has 10% (and gains 0.20 e)", "closest_of_those_metals": "Ga–Zn at 2.58 Å, against 2.97 in the perfect film"}}, "end_over_the_start_eV": {"r²SCAN": -0.22, "HSE06": -0.26, "DD-PBE0": -0.22, "HISS": -0.07, "HSE06, relaxed": -0.27}, "barrier_eV": {"r²SCAN": 1.72, "HSE06": 1.86, "DD-PBE0": 1.94, "HISS": 2.2, "HSE06, relaxed": 1.85}, "barrier's_range_across_methods": {"eV": 0.48, "percent_of_their_mean": 25}, "zero-point_change_eV": -0.09, "rates": {"100 °C": {"prefactor_THz": 880.0, "log10_of_the_rate_per_second": {"r²SCAN": -8.3, "HSE06": -10.2, "DD-PBE0": -11.3, "HISS": -14.8, "HSE06, relaxed": -10.1}, "range_in_decades": 6.5, "H's_rate_over_D's": 4.9}, "250 °C": {"prefactor_THz": 200.0, "log10_of_the_rate_per_second": {"r²SCAN": -2.3, "HSE06": -3.6, "DD-PBE0": -4.4, "HISS": -6.9, "HSE06, relaxed": -3.6}, "range_in_decades": 4.7, "H's_rate_over_D's": 2.3}, "400 °C": {"prefactor_THz": 120.0, "log10_of_the_rate_per_second": {"r²SCAN": 1.2, "HSE06": 0.1, "DD-PBE0": -0.5, "HISS": -2.4, "HSE06, relaxed": 0.2}, "range_in_decades": 3.6, "H's_rate_over_D's": 1.9}}}, {"hop": "from H on metal to a hydroxyl", "saddles_on_the_way": 1, "H_moves_Å": [3.18], "film's_change": {"furthest_move": "Zn by 0.78 Å", "move_over_0.5_Å": "2 Zn", "bonds_broken": "2 Zn–O"}, "saddle": {"its_unstable_mode_moves_most": "H", "hydrogen": [{"nearest_O_Å": 1.563, "its_metals": "Zn at 1.63 Å (3 O), Ga at 1.74 Å (3 O)", "Bader_charge_e": -0.16}], "atoms_within_3.5_Å_of_the_moving_H_xyz": "H 0.00 0.00 0.00; O 1.09 -1.07 0.33; Zn -1.36 0.06 -0.89; Ga 0.44 1.49 0.79; Zn -0.54 -1.64 1.51; O -0.22 0.49 2.25; O 1.88 1.40 -0.43; O -0.19 -0.23 -2.47; In 1.90 -0.44 -1.64; O -1.91 -1.90 -0.08; Zn 2.72 -0.36 1.23; O -3.23 0.07 -1.12", "imaginary_wavenumber_cm⁻¹": 891}, "end": {"hydrogen_is": "a hydroxyl", "hydrogen": [{"nearest_O_Å": 0.966, "next_O_Å": 2.17, "between_those_O_Å": 3.04, "nearest_O's_metals": "Zn at 2.05 Å (5 O), In at 2.23 Å (6 O), Zn at 2.29 Å (4 O)", "Bader_charge_e": 0.54}], "trapped_electrons": {"of_the_highest_filled_level": "Ga with 3 O has 18% (and gains 0.67 e), Zn with 3 O has 16% (and gains 0.43 e)", "closest_of_those_metals": "Ga–Zn at 2.50 Å, against 2.97 in the perfect film"}}, "end_over_the_start_eV": {"r²SCAN": 0.09, "HSE06": 0.01, "DD-PBE0": 0.01, "HISS": 0.04, "HSE06, relaxed": 0.0}, "barrier_eV": {"r²SCAN": 1.74, "HSE06": 1.86, "DD-PBE0": 1.92, "HISS": 2.07, "HSE06, relaxed": 1.86}, "barrier's_range_across_methods": {"eV": 0.33, "percent_of_their_mean": 17}, "zero-point_change_eV": -0.03, "rates": {"100 °C": {"prefactor_THz": 17.0, "log10_of_the_rate_per_second": {"r²SCAN": -10.2, "HSE06": -11.9, "DD-PBE0": -12.6, "HISS": -14.7, "HSE06, relaxed": -11.8}, "range_in_decades": 4.5, "H's_rate_over_D's": 1.8}, "250 °C": {"prefactor_THz": 12.0, "log10_of_the_rate_per_second": {"r²SCAN": -3.7, "HSE06": -4.8, "DD-PBE0": -5.4, "HISS": -6.8, "HSE06, relaxed": -4.8}, "range_in_decades": 3.2, "H's_rate_over_D's": 1.5}, "400 °C": {"prefactor_THz": 11.0, "log10_of_the_rate_per_second": {"r²SCAN": 0.0, "HSE06": -0.9, "DD-PBE0": -1.3, "HISS": -2.4, "HSE06, relaxed": -0.9}, "range_in_decades": 2.5, "H's_rate_over_D's": 1.4}}}]}], "note_on_the_runs": "A run of rough relaxations has up to four, with the time of all and the steps of the longest.", "run_times": ["rough r²SCAN relaxations of a search, in our DFT code, 9 runs (154 atoms): 201 to 430 s each on 8 vCPUs (AMD EPYC, Intel Xeon).", "rough r²SCAN bands, with their saddles and descents, in our DFT code, 23 runs (154 atoms): 250 to 1,835 s each on 8 vCPUs (AMD EPYC, Intel Xeon).", "r²SCAN saddle search and single point, in our DFT code, 4 runs (154 atoms): 141 to 173 s each on 8 vCPUs (AMD EPYC).", "single points in HSE06, DD-PBE0, HISS, with the search for lower states, in our DFT code, 6 runs (154 atoms): 34 to 35 s each on one H200.", "HSE06 saddle search and single point, in our DFT code, 3 runs (154 atoms): 22 to 27 s each on one H200.", "r²SCAN relaxation and single point, in our DFT code, 3 runs (154 atoms): 144 to 190 s each on 8 vCPUs (AMD EPYC).", "HSE06 relaxation and single point, in our DFT code, 3 runs (154 atoms): 19 to 23 s each on one H200.", "the whole cell's rough r²SCAN force constants, by finite differences, in our DFT code, 4 runs (154 atoms): 133 to 138 s each on one H200."]}